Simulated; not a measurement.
{"film": "amorphous InGaZnO₄", "defect": "one H in an oxygen vacancy", "series": "Single H atoms in oxygen vacancies in amorphous InGaZnO₄, from site to site", "method": "Plane-wave PAW DFT in our DFT code, at the one k-point (¼, ¼, ¼) and at the film's own fixed lattice. r²SCAN found the structures, with the middle of a smooth cutoff at 330 eV in the searches and then at 540 eV. HSE06, DD-PBE0 and HISS are single points at those structures, at 510 eV. DD-PBE0 has 1/ε∞ = 0.276 of exact exchange, by the film's calculated ε∞, and HISS is a double range-separated hybrid. An even number of electrons was relaxed without spin, and then tested for a lower magnetic state in r²SCAN, but in the hybrids only at saddles with a narrow gap. \"HSE06, relaxed\" is no single point, but has each structure converged again in HSE06. At each charge DFT relaxed starting structures about the site, and for a full shell that stayed there a learned potential proposed more. The lowest form at the site was taken, which needn't be the lowest in the cell. Where hops were searched, it then settled, step by step, into any lower minimum that it reaches with its electrons kept, either over less than 0.2 eV or, if that minimum is no hop away, by a way no higher than its lowest hop. Values are for the settled form unless they say otherwise. Only forms with the H on metal were searched, and a hydroxyl beside trapped electrons may lie lower. Further electrons count as the defect's if a metal within 4.2 Å of the H has a good share of them, so their trap may be a new bond beside it. Some starts at −1 moved metals or an O by 1 to 3 Å to make room for one, and how fast such a form arises is unknown. The learned potential followed up only the first round of those starts, and only where that gave a new or lower form. A hop moves an O or H by over 1.5 Å to another site, or changes what an H is bonded to. It keeps any trapped electrons at every minimum and saddle on its way, and in r²SCAN has a barrier back of at least 0.15 eV. Its barrier is r²SCAN's highest saddle over the start, with no zero-point energy or correction for images. Where it has several, those within 0.1 eV of that one were tested too, and some lower ones, as where its prefactor is large. Its rate adds the waiting time over any of them that lengthens the wait by a quarter or more in some method. An untested one may still be the slowest. A rate is along that one way, and counts no time in any minimum but the start. A hop's end may fall further. A single hop may be undone, so these aren't the activation energies of diffusion. Climbing-image nudged elastic bands (NEBs) ran towards the likeliest neighbouring minima. A saddle was sought at each hump, and any that converged was relaxed down both sides, until saddles, or NEBs with no hump, joined the two ends, or a few rounds had run. The lowest hops found are given, with each sort of end in turn. Rates are from harmonic transition-state theory with quantum modes and no thermal expansion, times Skodje and Truhlar's tunnelling factor for a parabolic barrier. A prefactor is one saddle's rate divided by exp(−barrier/kT), so it includes the zero-point energy, which the barrier leaves out. Every method's rate has r²SCAN's prefactor, in which any other mode within 15 cm⁻¹ of zero counts as 15. The modes are the whole cell's, at the lower cutoff. Structures and charges are r²SCAN's. In, Ga and Zn count as bonded to O within 2.65, 2.35 and 2.5 Å, and to H within 2.45, 2.2 and 2.25. A bond to O is broken or made if it passes that by 0.15 Å on both sides. Coordinates are in Å from the O, the vacant site, the H or the middle of two H.", "film's_making": "The film is modelled by 8 cubic, periodic and stoichiometric cells of 168 atoms, with no surface and no hydrogen of their own. A learned potential cooled each from a melt, at 10 K/ps from 1,900 to 700 K, at no pressure. r²SCAN relaxed the cells to zero pressure, though a cube keeps a shear stress of about 1 GPa, and aged them: it put a vacancy (neutral, and +2) or a proton at each O, or a hydride beside each metal atom, relaxed, undid that and relaxed again, and kept any form that was over 0.04 eV lower with no O–O or metal–metal bond. A wider search can still find lower ones. A sputtered or ALD film isn't made so, and its structure may differ.", "known_errors": "At 34 sites r²SCAN's search was repeated with twice the effort and another seed. Of their 50 lowest barriers, 37 stayed within 0.05 eV. The rest moved by a median of 24%, and three several-fold, mostly as the defect began in another form. At the full cutoff and with opposite finite differences, 12 hops' r²SCAN prefactors moved by 0.08 of a decade (root mean square; 20%), but the harmonic approximation itself wasn't tested. Converged again in cells eight times as large, in r²SCAN at the lower cutoff, 61 barriers moved by 0.10 eV (root mean square; 12% of their mean), and most where the defect rearranges the film widely. Nine more had saddles whose filled level lay over r²SCAN's conduction edge or within 0.3 eV of it, and at least four of those ionised. Even with their electrons kept at the defect, the nine fell by 25% on average (17% in HSE06 at those structures), and two by over 75%. At the same structures, 31 r²SCAN barriers differed in VASP by 0.05 eV (root mean square; 6%). Against the RPA at the same structures, 36 barriers of defects with H were on average 12% lower in r²SCAN, and 7 to 8% in HSE06 and DD-PBE0, while HISS's scattered by 12%. For 24 of bare vacancies, the root mean square difference was 5% in HSE06 and DD-PBE0, 10% in r²SCAN and 14% in HISS.", "lab_check": "We found no measured barrier or rate that is known to be this defect's, so these values are unchecked. Models of films' anneals and transistors' drift that were built on like calculations have missed their tests against measurements.", "cell": {"atoms": "In24 Ga24 Zn24 O96", "side_Å": 12.93, "film's_density_g/cm³": 5.84}, "site": "cell 1, site 81 (InGa2), an O that was chosen at random, apart from its cell's others", "charges": [{"charge": "+1", "start": {"vacant_O_site_in_the_perfect_film": {"its_metals_(and_how_many_O_each_has)": "Ga at 1.89 Å (5 O), Ga at 1.89 Å (5 O), In at 2.20 Å (6 O)", "Bader_charge_e": -1.3, "electron's_potential_energy_over_the_mean_at_O_eV": 0.07}, "hydrogen_is": "H on metal", "hydrogen": [{"nearest_O_Å": 2.48, "its_metals": "Ga at 1.90 Å (4 O), In at 1.97 Å (5 O)", "Bader_charge_e": -0.47}]}, "search": "51 relaxations at neighbouring places, 22 NEBs and 27 saddles", "ionising": "It can give electrons to the conduction band, as it becomes a hydroxyl. In r²SCAN the lowest such way found has its top 0.91 eV over the start. That is only an upper bound, and has no rate, since the band lies well over its true edge at this k-point. That way is lower than any hop that was found at this charge, so in r²SCAN it would probably ionise first.", "hops": [{"hop": "from H on metal to a hydroxyl", "saddles_on_the_way": 3, "H_moves_Å": [3.33], "film's_change": {"furthest_move": "O by 1.00 Å", "move_over_0.5_Å": "4 O, 1 Zn and 1 Ga", "bonds_broken": "2 In–O, 1 Ga–O and 1 Zn–O", "bonds_made": "2 In–O and 2 Zn–O"}, "saddle": {"its_unstable_mode_moves_most": "H", "hydrogen": [{"nearest_O_Å": 1.246, "next_O_Å": 2.68, "between_those_O_Å": 3.24, "nearest_O's_metals": "Ga at 1.91 Å (4 O), In at 2.19 Å (6 O), In at 2.21 Å (6 O)", "Bader_charge_e": 0.14}], "atoms_within_3.5_Å_of_the_moving_H_xyz": "H 0.00 0.00 0.00; O -0.47 1.14 -0.19; Ga -0.24 -1.69 0.19; Ga 0.17 1.16 -1.99; O -2.09 -1.53 0.68; O 0.72 -2.25 1.78; Zn 2.01 -0.83 2.15; In -2.42 1.78 0.56; O 1.42 0.05 -2.72; In 0.54 3.05 0.28; O -0.81 2.37 2.16; O -2.36 -1.37 -2.02; O -0.54 -3.30 -0.70; O 1.18 2.68 -1.79; O 3.32 -0.56 0.72", "imaginary_wavenumber_cm⁻¹": 1078}, "end": {"hydrogen_is": "a hydroxyl", "hydrogen": [{"nearest_O_Å": 0.972, "next_O_Å": 2.17, "between_those_O_Å": 3.08, "nearest_O's_metals": "In at 2.09 Å (5 O), In at 2.27 Å (6 O)", "Bader_charge_e": 0.57}], "trapped_electrons": {"of_the_highest_filled_level": "Ga with 3 O has 20% (and gains 0.68 e), Ga with 3 O has 17% (and gains 0.54 e)", "closest_of_those_metals": "Ga–Ga at 2.54 Å, against 2.99 in the perfect film"}}, "end_over_the_start_eV": {"r²SCAN": 0.41, "HSE06": 0.31, "DD-PBE0": 0.31, "HISS": 0.3, "HSE06, relaxed": 0.33}, "barrier_eV": {"r²SCAN": 1.07, "HSE06": 1.08, "DD-PBE0": 1.1, "HISS": 1.19, "HSE06, relaxed": 1.09}, "barrier's_range_across_methods": {"eV": 0.13, "percent_of_their_mean": 11}, "zero-point_change_eV": -0.02, "rates": {"100 °C": {"prefactor_THz": 35.0, "log10_of_the_rate_per_second": {"r²SCAN": -0.9, "HSE06": -1.0, "DD-PBE0": -1.4, "HISS": -2.6, "HSE06, relaxed": -1.1}, "range_in_decades": 1.7, "H's_rate_over_D's": 2.3}, "250 °C": {"prefactor_THz": 21.0, "log10_of_the_rate_per_second": {"r²SCAN": 3.0, "HSE06": 3.0, "DD-PBE0": 2.7, "HISS": 1.8, "HSE06, relaxed": 2.8}, "range_in_decades": 1.2, "H's_rate_over_D's": 1.7}, "400 °C": {"prefactor_THz": 17.0, "log10_of_the_rate_per_second": {"r²SCAN": 5.2, "HSE06": 5.2, "DD-PBE0": 5.0, "HISS": 4.3, "HSE06, relaxed": 5.1}, "range_in_decades": 0.9, "H's_rate_over_D's": 1.6}}}, {"hop": "H moves among the metals", "saddles_on_the_way": 1, "H_moves_Å": [2.59], "film's_change": {"furthest_move": "O by 1.11 Å", "move_over_0.5_Å": "1 O", "bonds_broken": "2 In–O", "bonds_made": "1 In–O and 1 Zn–O"}, "saddle": {"its_unstable_mode_moves_most": "H", "hydrogen": [{"nearest_O_Å": 2.352, "its_metals": "Ga at 1.72 Å (4 O)", "Bader_charge_e": -0.47}], "atoms_within_3.5_Å_of_the_moving_H_xyz": "H 0.00 0.00 0.00; Ga -1.02 0.27 -1.36; O -2.32 -0.38 -0.04; O 2.06 -1.17 0.85; O -0.28 2.01 -1.58; O 0.10 -0.66 -2.53; Zn 0.67 -1.27 2.19; In -0.65 2.57 0.45; In 1.75 -1.70 -1.32; O 1.10 2.19 1.57; O 2.58 0.30 -1.42; Ga -2.00 -2.15 0.47; In 2.91 0.96 0.61; O -0.70 -2.59 1.76; O -2.08 1.71 2.15", "imaginary_wavenumber_cm⁻¹": 213}, "end": {"hydrogen_is": "H on metal", "hydrogen": [{"nearest_O_Å": 2.282, "its_metals": "In at 1.84 Å (5 O), Ga at 1.92 Å (4 O)", "Bader_charge_e": -0.43}]}, "end_over_the_start_eV": {"r²SCAN": 0.8, "HSE06": 0.77, "DD-PBE0": 0.77, "HISS": 0.8, "HSE06, relaxed": 0.77}, "barrier_eV": {"r²SCAN": 1.07, "HSE06": 1.11, "DD-PBE0": 1.12, "HISS": 1.2, "HSE06, relaxed": 1.11}, "barrier's_range_across_methods": {"eV": 0.13, "percent_of_their_mean": 11}, "zero-point_change_eV": -0.03, "rates": {"100 °C": {"prefactor_THz": 11.0, "log10_of_the_rate_per_second": {"r²SCAN": -1.4, "HSE06": -1.9, "DD-PBE0": -2.1, "HISS": -3.1, "HSE06, relaxed": -1.9}, "range_in_decades": 1.7, "H's_rate_over_D's": 1.1}, "250 °C": {"prefactor_THz": 10.0, "log10_of_the_rate_per_second": {"r²SCAN": 2.7, "HSE06": 2.3, "DD-PBE0": 2.2, "HISS": 1.5, "HSE06, relaxed": 2.3}, "range_in_decades": 1.2, "H's_rate_over_D's": 1.1}, "400 °C": {"prefactor_THz": 9.8, "log10_of_the_rate_per_second": {"r²SCAN": 5.0, "HSE06": 4.7, "DD-PBE0": 4.6, "HISS": 4.0, "HSE06, relaxed": 4.7}, "range_in_decades": 0.9, "H's_rate_over_D's": 1.1}}}, {"hop": "from H on metal to a hydroxyl", "saddles_on_the_way": 2, "H_moves_Å": [2.71], "film's_change": {"furthest_move": "O by 0.80 Å", "move_over_0.5_Å": "4 O and 1 Ga", "bonds_broken": "2 In–O and 1 Ga–O", "bonds_made": "2 In–O and 1 Zn–O"}, "saddle": {"its_unstable_mode_moves_most": "H", "hydrogen": [{"nearest_O_Å": 1.377, "next_O_Å": 2.44, "between_those_O_Å": 2.87, "nearest_O's_metals": "Ga at 1.87 Å (4 O), In at 2.17 Å (5 O), Ga at 2.22 Å (5 O)", "its_metals": "Ga at 1.78 Å (3 O), Ga at 2.20 Å (4 O)", "Bader_charge_e": 0.02}], "atoms_within_3.5_Å_of_the_moving_H_xyz": "H 0.00 0.00 0.00; O -1.25 -0.30 -0.51; Ga 0.65 -0.54 1.57; Ga 1.17 1.85 -0.07; O 0.37 -2.27 0.82; Ga -1.87 1.43 -0.86; O -1.16 -0.48 2.19; O -0.33 2.43 -1.07; O 0.53 2.07 1.71; Ga -2.17 -1.57 1.06; In -0.93 -1.29 -2.40; O 1.11 -1.62 -2.14; O 2.51 1.04 -1.14; Zn 1.56 0.29 -2.62; Zn 1.78 -2.53 -0.55", "imaginary_wavenumber_cm⁻¹": 1333}, "end": {"hydrogen_is": "a hydroxyl", "hydrogen": [{"nearest_O_Å": 0.981, "next_O_Å": 2.35, "between_those_O_Å": 2.91, "nearest_O's_metals": "Ga at 1.90 Å (4 O), In at 2.21 Å (5 O)", "Bader_charge_e": 0.54}], "trapped_electrons": {"of_the_highest_filled_level": "Ga with 3 O has 20% (and gains 0.77 e), Ga with 4 O has 10% (and gains 0.36 e)", "closest_of_those_metals": "Ga–Ga at 2.70 Å, against 2.99 in the perfect film"}}, "end_over_the_start_eV": {"r²SCAN": 0.77, "HSE06": 0.76, "DD-PBE0": 0.8, "HISS": 0.99, "HSE06, relaxed": 0.76}, "barrier_eV": {"r²SCAN": 1.38, "HSE06": 1.45, "DD-PBE0": 1.51, "HISS": 1.73, "HSE06, relaxed": 1.46}, "barrier's_range_across_methods": {"eV": 0.36, "percent_of_their_mean": 24}, "zero-point_change_eV": -0.05, "rates": {"100 °C": {"prefactor_THz": 170.0, "log10_of_the_rate_per_second": {"r²SCAN": -4.4, "HSE06": -5.4, "DD-PBE0": -6.1, "HISS": -9.2, "HSE06, relaxed": -5.5}, "range_in_decades": 4.8, "H's_rate_over_D's": 3.2}, "250 °C": {"prefactor_THz": 59.0, "log10_of_the_rate_per_second": {"r²SCAN": 0.5, "HSE06": -0.2, "DD-PBE0": -0.7, "HISS": -2.9, "HSE06, relaxed": -0.3}, "range_in_decades": 3.4, "H's_rate_over_D's": 1.9}, "400 °C": {"prefactor_THz": 42.0, "log10_of_the_rate_per_second": {"r²SCAN": 3.3, "HSE06": 2.8, "DD-PBE0": 2.4, "HISS": 0.7, "HSE06, relaxed": 2.7}, "range_in_decades": 2.7, "H's_rate_over_D's": 1.6}}}]}], "note_on_the_runs": "A run of rough relaxations has up to four, with the time of all and the steps of the longest.", "run_times": ["rough r²SCAN relaxations of a search, in our DFT code, 18 runs (168 atoms): 263 to 473 s each on 8 vCPUs (AMD EPYC).", "rough r²SCAN bands, with their saddles and descents, in our DFT code, 22 runs (168 atoms): 68 to 1,391 s each on 8 vCPUs (AMD EPYC, Intel Xeon).", "r²SCAN saddle search and single point, in our DFT code, 4 runs (168 atoms): 264 to 316 s each on 8 vCPUs (AMD EPYC).", "single points in HSE06, DD-PBE0, HISS, with the search for lower states, in our DFT code, 6 runs (168 atoms): 38 to 107 s each on one H200.", "HSE06 saddle search and single point, in our DFT code (168 atoms): 34 s on one H100.", "r²SCAN relaxation and single point, in our DFT code, 3 runs (168 atoms): 184 to 282 s each on 8 vCPUs (AMD EPYC).", "HSE06 relaxation and single point, in our DFT code, 3 runs (168 atoms): 23 to 26 s each on one H200.", "the whole cell's rough r²SCAN force constants, by finite differences, in our DFT code, 4 runs (168 atoms): 171 to 454 s each on one H200.", "HSE06 saddle search and single point, in our DFT code, 2 runs (168 atoms): 30 to 32 s each on one H200."]}